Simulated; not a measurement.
{"material": "P2₁/m TiS₃(101) on Cm AlGa₃N₄(010) [wurtzite (11-20)]", "family": "junctions of semiconductors and insulators", "design": {"substrate": "AlGa3N4", "film": "TiS3", "fit": 1}, "method": "One abrupt interface between two stoichiometric slabs in vacuum, at 0 K, with the film strained to the substrate. Indices are on the axes of each space group's standard setting. Each crystal was relaxed beforehand in r²SCAN+rVV10 in VASP. The learned potential PET-MAD ranked its faces and endings, and with D3 chose the arrangement, and but for magnetic metals and some other magnets set the film's thinning and inner displacements and each slab's far face, which DFT holds as they are. r²SCAN+rVV10 in our DFT code (PAW, 480 eV, dipole correction) relaxed up to 6 Å on each side of the interface, and the same atoms of each slab alone, for up to three pairs of endings. The values are those of the pair with the highest work of separation less the cost of its two cuts, which is the potential's less what the bare slabs gain in DFT. Band edges are those of the unstrained bulk crystals in HSE06, plus any spin–orbit shift from r²SCAN in VASP, lined up by the atoms' potentials in each slab's middle, and followed to the interface along any field there.", "check_against_measurements": {"summary": "The valence offsets were compared with published measurements on 103 pairs, whatever face was measured, and the conduction offsets on 40, many of them derived from measured gaps. They were 0.91 and 0.93 eV off (root mean square). Half of the valence offsets were within 0.38 eV, but 19 missed by over 1 eV, and the worst by 3.9 eV. Sorted afterwards, those with a face that is said to be made neutral by a partly filled plane, or with a warning of a field, did no better than predicting no change, and those with a gap of over 6 eV were about 1.2 eV off. The work and the dipole are unchecked. About a fifth of the library was added after this comparison: most of its magnets, ordered alloys and semimetals, every crystal of over 24 atoms, and those with Pr, Nd or a noble gas.", "properties": {"valence offset": {"bar": "missed, with a mean error in a change of 0.92 eV, against a bar of 0.35 and 1.76 for predicting no change", "least_change_taken_as_resolved": "0.95 eV"}, "conduction offset": {"bar": "missed, with a mean error in a change of 0.70 eV, against a bar of 0.35 and 1.42 for predicting no change", "least_change_taken_as_resolved": "0.95 eV"}}}, "known_limit": "Our DFT code often warns that a k-mesh, which is shifted off Γ, lacks the crystal's symmetry. For 107 bulk crystals with that warning, the HSE06 gaps were within 0.1 eV of VASP's. Its effect on the slabs is untested.", "warnings": ["AlGa₃N₄ is a small ordered cell, which stands for a crystal whose mixed atoms are usually disordered. Its gap and band edges may differ from a random one's by a few tenths of an eV.", "Nothing tests how far the two crystals would react in time, or whether this interface could be grown. Other faces, endings or oxygen contents can give very different values."], "substrate": {"formula": "AlGa3N4", "space_group": "Cm", "lattice_lengths_A": [11.642, 3.161, 5.475], "face": "(010)", "cells_in_the_ending": 1, "outer_planes_before_relaxing": "AlGa₃N₄, AlGa₃N₄ at 1.6 Å", "on_the_relaxed_bare_face": "each element's outermost atom lies at a depth of 0.0 Å for N, 0.2 Å for Ga and 0.3 Å for Al", "hse06_gap_eV": 3.73, "r2scan_rvv10_gap_without_spin_orbit_coupling_eV": 2.87, "spin_orbit_coupling_included": true, "bare_ionisation_energy_eV": 6.68, "bare_electron_affinity_eV": 2.95}, "film": {"formula": "TiS3", "space_group": "P2_1/m", "lattice_lengths_A": [4.988, 3.403, 8.81], "face": "(101)", "cells_in_the_ending": 1, "outer_planes_before_relaxing": "S₂, TiS at 1.2 Å, TiS at 1.7 Å, S₂ at 2.8 Å", "on_the_relaxed_bare_face": "each element's outermost atom lies at a depth of 0.0 Å for S and 1.4 Å for Ti", "note": "The lattice lengths are the unstrained crystal's, and the bare levels the strained film's.", "hse06_gap_eV": 1.09, "r2scan_rvv10_gap_without_spin_orbit_coupling_eV": 0.49, "spin_orbit_coupling_included": false, "bare_ionisation_energy_eV": 5.78, "bare_electron_affinity_eV": 4.69}, "fit": "3 cells of TiS₃(101) on 2 of AlGa₃N₄(010), with [010] along [101], in 112.5 Å² and 336 atoms; the film is strained by +2.6% and +0.6% in the plane and −1.1% along its normal", "values": {"valence_offset_eV": 0.87, "conduction_offset_eV": -1.78, "work_of_separation_J_per_m2": 0.37, "shortest_distance_across_A": 2.43, "interface_dipole_eV": -0.04, "alignment": "straddling (type I), with the lower conduction edge in TiS₃ and the higher valence edge in TiS₃"}, "standard_errors": {}, "definitions": {"valence_offset_eV": "The film's valence edge less the substrate's.", "conduction_offset_eV": "The film's conduction edge less the substrate's.", "work_of_separation_J_per_m2": "The energy to part the interface into two relaxed slabs, with the film still strained.", "shortest_distance_across_A": "The shortest distance between an atom of the substrate and one of the film.", "interface_dipole_eV": "How far joining raises the film's levels against the substrate's, from where a common vacuum level puts them."}, "search": ["the learned potential PET-MAD, with D3's dispersion, relaxed 64 placings of 2 pairs of endings, and has a work of separation of 0.41 J/m² for this one", "AlGa₃N₄ ends, before relaxing and in one cell of its face, in AlGa₃N₄, AlGa₃N₄ at 1.6 Å", "TiS₃ ends, before relaxing and in one cell of its face, in S₂, TiS at 1.2 Å, TiS at 1.7 Å, S₂ at 2.8 Å", "AlGa₃N₄'s indices are on its ordered cell's axes, and its (010) is the (11-20) face of its parent wurtzite"], "other_endings": ["in the same DFT with TiS₃ ending in S, TiS at 1.7 Å, S at 2.7 Å (the cut goes through a plane of S₂, and leaves it partly filled, with S), which ranks 0.12 J/m² behind: valence offset +0.57 eV, conduction offset −2.07 eV, dipole −0.43 eV and work of separation 0.30 J/m², with a bare ionisation energy of 5.68 eV for TiS₃ and S–Al nearest across (its joined cell's furthest atom, of S, moved 1.06 Å)"], "bonding": "shortest distance across 2.43 Å (S–N, the film's atom first); contacts within 1.17 times their covalent radii and 0.7 Å of both atoms' shortest: S–Al 0.9 per nm² at 2.46 Å, S–Ga 1.8 per nm² at 2.49–2.59 Å", "structure": {"cell_A": [[0.001, 10.274, 0.0], [-10.951, 0.0, 0.0], [0.0, 0.0, 56.0]], "symbols": "Ga Ga Ga Al N N N N Ga Ga Ga Al N N N N Ga Ga Ga Al N N N N Ga Ga Ga Al N N N N Ga Ga Ga Al N N N N Ga Ga Ga Al N N N N Ga Ga Ga Al N N N N Ga Ga Ga Al N N N N Ga Ga Ga Al N N N N Ga Ga Ga Al N N N N Ga Ga Ga Al N N N N Ga Ga Ga Al N N N N Ga Ga Ga Al N N N N Ga Ga Ga Al N N N N Ga Ga Ga Al N N N N Ga Ga Ga Al N N N N Ga Ga Ga Al N N N N Ga Ga Ga Al N N N N Ga Ga Ga Al N N N N Ga Ga Ga Al N N N N Ga Ga Ga Al N N N N Ga Ga Ga Al N N N N Ga Ga Ga Al N N N N Ga Ga Ga Al N N N N S S Ti S S Ti S S S S Ti S S Ti S S S S Ti S S Ti S S S S Ti S S Ti S S S S Ti S S Ti S S S S Ti S S Ti S S S S Ti S S Ti S S S S Ti S S Ti S S S S Ti S S Ti S S S S Ti S S Ti S S S S Ti S S Ti S S S S Ti S S Ti S S S S Ti S S Ti S S S S Ti S S Ti S S S S Ti S S Ti S S S S Ti S S Ti S S S S Ti S S Ti S S S S Ti S S Ti S S", "substrate_atoms": 192, "positions_from_the_learned_potential_A": [[-2.94, 5.03, 6.99], [-4.39, 2.45, 7.0], [-2.92, 10.17, 6.99], [-4.38, 7.61, 7.02], [-2.72, 3.22, 6.84], [-4.6, 0.65, 6.74], [-2.76, 8.36, 6.79], [-4.57, 5.85, 6.78], [-0.03, 0.0, 8.3], [-1.81, 7.72, 8.32], [-5.49, 5.15, 8.31], [-1.81, 2.59, 8.34], [-5.44, 8.32, 8.37], [-1.83, 5.78, 8.35], [-0.04, 3.2, 8.35], [-1.83, 0.69, 8.34], [-2.74, 5.14, 9.96], [-4.56, 2.58, 9.96], [-2.74, 0.01, 9.96], [-4.55, 7.72, 9.96], [-2.69, 3.17, 9.94], [-4.58, 0.63, 9.93], [-2.76, 8.34, 9.94], [-4.57, 5.81, 9.93], [0.0, 10.27, 11.52], [-1.82, 7.72, 11.52], [-5.47, 5.16, 11.52], [-1.82, 2.59, 11.52], [-5.43, 8.31, 11.52], [-1.82, 5.77, 11.52], [-0.03, 3.21, 11.52], [-1.82, 0.69, 11.52], [-2.74, 5.14, 13.1], [-4.56, 2.58, 13.1], [-2.73, 0.02, 13.1], [-4.56, 7.72, 13.1], [-2.7, 3.17, 13.1], [-4.56, 0.64, 13.1], [-2.77, 8.34, 13.1], [-4.55, 5.83, 13.1], [0.0, 10.27, 14.68], [-1.82, 7.72, 14.68], [-5.47, 5.16, 14.68], [-1.82, 2.59, 14.68], [-5.43, 8.31, 14.68], [-1.82, 5.77, 14.68], [-0.03, 3.21, 14.68], [-1.82, 0.69, 14.68], [-2.74, 5.14, 16.26], [-4.56, 2.58, 16.26], [-2.73, 0.02, 16.26], [-4.56, 7.72, 16.26], [-2.7, 3.17, 16.26], [-4.56, 0.64, 16.26], [-2.77, 8.34, 16.26], [-4.55, 5.83, 16.26], [0.0, 10.27, 17.84], [-1.82, 7.72, 17.84], [-5.47, 5.16, 17.84], [-1.82, 2.59, 17.84], [-5.43, 8.31, 17.84], [-1.82, 5.77, 17.84], [-0.03, 3.21, 17.84], [-1.82, 0.69, 17.84], [-2.74, 5.14, 19.42], [-4.56, 2.58, 19.4], [-2.72, 0.02, 19.41], [-4.56, 7.72, 19.4], [-2.7, 3.18, 19.42], [-4.55, 0.64, 19.4], [-2.77, 8.34, 19.42], [-4.56, 5.83, 19.42], [-10.95, 10.27, 20.98], [-1.81, 7.72, 20.97], [-5.48, 5.14, 20.97], [-1.81, 2.58, 20.97], [-5.44, 8.32, 20.95], [-1.83, 5.77, 21.02], [-0.03, 3.2, 21.02], [-1.8, 0.68, 20.99], [-2.75, 5.14, 22.63], [-4.56, 2.59, 22.54], [-2.72, 0.02, 22.59], [-4.55, 7.74, 22.52], [-2.71, 3.2, 22.56], [-4.5, 0.67, 22.49], [-2.77, 8.35, 22.57], [-4.55, 5.85, 22.57], [-0.2, 10.18, 23.96], [-1.7, 7.6, 23.96], [-5.57, 5.11, 23.96], [-1.69, 2.47, 23.93], [-5.45, 8.36, 23.96], [-1.88, 5.79, 24.22], [-0.06, 3.21, 24.18], [-1.84, 0.71, 24.16], [-8.41, 5.03, 6.99], [-9.87, 2.45, 7.0], [-8.39, 10.17, 6.99], [-9.86, 7.61, 7.02], [-8.2, 3.22, 6.84], [-10.07, 0.65, 6.74], [-8.24, 8.36, 6.79], [-10.05, 5.85, 6.78], [-5.5, 0.0, 8.3], [-7.28, 7.72, 8.32], [-0.01, 5.15, 8.31], [-7.29, 2.59, 8.34], [-10.91, 8.32, 8.37], [-7.3, 5.78, 8.35], [-5.52, 3.2, 8.35], [-7.3, 0.69, 8.34], [-8.22, 5.14, 9.96], [-10.03, 2.58, 9.96], [-8.21, 0.01, 9.96], [-10.03, 7.72, 9.96], [-8.17, 3.17, 9.94], [-10.05, 0.63, 9.93], [-8.24, 8.34, 9.94], [-10.04, 5.81, 9.93], [-5.47, 10.27, 11.52], [-7.3, 7.72, 11.52], [-10.94, 5.16, 11.52], [-7.3, 2.59, 11.52], [-10.91, 8.31, 11.52], [-7.3, 5.77, 11.52], [-5.51, 3.21, 11.52], [-7.29, 0.69, 11.52], [-8.21, 5.14, 13.1], [-10.04, 2.58, 13.1], [-8.2, 0.02, 13.1], [-10.03, 7.72, 13.1], [-8.17, 3.17, 13.1], [-10.04, 0.64, 13.1], [-8.25, 8.34, 13.1], [-10.03, 5.83, 13.1], [-5.47, 10.27, 14.68], [-7.3, 7.72, 14.68], [-10.94, 5.16, 14.68], [-7.3, 2.59, 14.68], [-10.91, 8.31, 14.68], [-7.3, 5.77, 14.68], [-5.51, 3.21, 14.68], [-7.29, 0.69, 14.68], [-8.21, 5.14, 16.26], [-10.04, 2.58, 16.26], [-8.2, 0.02, 16.26], [-10.03, 7.72, 16.26], [-8.17, 3.17, 16.26], [-10.04, 0.64, 16.26], [-8.25, 8.34, 16.26], [-10.03, 5.83, 16.26], [-5.47, 10.27, 17.84], [-7.3, 7.72, 17.84], [-10.94, 5.16, 17.84], [-7.3, 2.59, 17.84], [-10.91, 8.31, 17.84], [-7.3, 5.77, 17.84], [-5.51, 3.21, 17.84], [-7.29, 0.69, 17.84], [-8.21, 5.14, 19.44], [-10.03, 2.59, 19.42], [-8.21, 0.01, 19.4], [-10.03, 7.72, 19.42], [-8.18, 3.19, 19.43], [-10.03, 0.64, 19.42], [-8.25, 8.33, 19.43], [-10.03, 5.82, 19.44], [-5.48, 0.01, 20.95], [-7.3, 7.73, 21.01], [-10.95, 5.15, 20.99], [-7.31, 2.59, 21.0], [-10.9, 8.31, 21.01], [-7.31, 5.77, 21.1], [-5.52, 3.21, 20.96], [-7.31, 0.69, 20.96], [-8.27, 5.12, 22.67], [-10.05, 2.58, 22.64], [-8.22, 0.01, 22.56], [-10.04, 7.73, 22.62], [-8.21, 3.2, 22.62], [-10.04, 0.64, 22.6], [-8.28, 8.32, 22.61], [-10.05, 5.83, 22.66], [-5.52, 10.21, 23.91], [-7.23, 7.88, 24.14], [-0.21, 5.03, 24.0], [-7.2, 2.45, 24.03], [-0.01, 8.35, 24.13], [-7.28, 5.91, 24.44], [-5.6, 3.28, 23.96], [-7.21, 0.67, 23.96], [-5.8, 2.27, 49.26], [-3.07, 3.99, 49.0], [-1.83, 2.28, 47.87], [-0.0, 3.99, 48.14], [-7.05, 2.28, 47.66], [-5.25, 3.99, 47.55], [-3.86, 2.28, 46.45], [-0.93, 3.99, 46.31], [-8.8, 2.25, 45.2], [-6.0, 3.99, 44.99], [-4.56, 2.28, 43.97], [-2.74, 3.99, 43.89], [-10.02, 2.27, 43.57], [-8.21, 3.97, 43.49], [-6.77, 2.27, 42.47], [-3.97, 4.02, 42.27], [-0.79, 2.23, 41.16], [-8.93, 3.98, 40.96], [-7.5, 2.28, 39.94], [-5.68, 3.99, 39.85], [-2.01, 2.27, 39.54], [-0.19, 3.97, 39.46], [-9.71, 2.27, 38.43], [-6.91, 4.02, 38.23], [-3.73, 2.23, 37.12], [-0.92, 3.98, 36.92], [-10.43, 2.28, 35.9], [-8.62, 3.99, 35.81], [-4.95, 2.27, 35.5], [-3.13, 3.97, 35.42], [-1.7, 2.27, 34.39], [-9.85, 4.02, 34.2], [-6.67, 2.23, 33.08], [-3.86, 3.98, 32.88], [-2.42, 2.28, 31.86], [-0.61, 3.99, 31.77], [-7.89, 2.27, 31.46], [-6.07, 3.97, 31.38], [-4.65, 2.25, 30.35], [-1.82, 3.98, 30.15], [-9.78, 2.22, 28.93], [-6.81, 4.03, 28.84], [-5.35, 2.33, 27.84], [-3.56, 4.05, 27.95], [-10.62, 2.26, 27.03], [-8.9, 3.97, 27.43], [-7.53, 2.36, 26.36], [-4.44, 3.83, 26.1], [-5.8, 5.7, 49.26], [-3.07, 7.42, 49.0], [-1.83, 5.7, 47.87], [-0.0, 7.41, 48.14], [-7.05, 5.71, 47.66], [-5.24, 7.42, 47.55], [-3.86, 5.7, 46.45], [-0.93, 7.42, 46.31], [-8.8, 5.68, 45.2], [-6.0, 7.41, 44.99], [-4.56, 5.71, 43.97], [-2.74, 7.42, 43.89], [-10.02, 5.69, 43.57], [-8.21, 7.39, 43.49], [-6.77, 5.7, 42.47], [-3.97, 7.45, 42.27], [-0.79, 5.65, 41.16], [-8.93, 7.4, 40.96], [-7.5, 5.71, 39.94], [-5.68, 7.42, 39.85], [-2.01, 5.69, 39.54], [-0.19, 7.39, 39.46], [-9.71, 5.7, 38.43], [-6.91, 7.45, 38.23], [-3.73, 5.65, 37.12], [-0.92, 7.4, 36.92], [-10.43, 5.71, 35.9], [-8.62, 7.42, 35.81], [-4.95, 5.69, 35.5], [-3.13, 7.39, 35.42], [-1.7, 5.7, 34.39], [-9.85, 7.45, 34.2], [-6.67, 5.65, 33.08], [-3.86, 7.4, 32.88], [-2.42, 5.71, 31.86], [-0.61, 7.42, 31.77], [-7.89, 5.69, 31.46], [-6.07, 7.39, 31.38], [-4.64, 5.68, 30.37], [-1.82, 7.42, 30.15], [-9.74, 5.66, 28.97], [-6.79, 7.35, 28.85], [-5.3, 5.7, 27.79], [-3.55, 7.32, 27.91], [-10.71, 5.7, 27.14], [-8.89, 7.39, 27.46], [-7.49, 5.67, 26.2], [-4.49, 7.56, 26.06], [-5.8, 9.12, 49.26], [-3.07, 0.57, 49.0], [-1.83, 9.13, 47.87], [-0.0, 0.56, 48.14], [-7.05, 9.13, 47.66], [-5.25, 0.57, 47.55], [-3.86, 9.13, 46.45], [-0.93, 0.57, 46.31], [-8.8, 9.1, 45.2], [-6.0, 0.56, 44.99], [-4.56, 9.13, 43.97], [-2.74, 0.57, 43.89], [-10.02, 9.12, 43.57], [-8.21, 0.54, 43.49], [-6.77, 9.12, 42.47], [-3.97, 0.6, 42.27], [-0.79, 9.07, 41.16], [-8.93, 0.55, 40.96], [-7.49, 9.13, 39.94], [-5.68, 0.57, 39.85], [-2.01, 9.12, 39.54], [-0.2, 0.54, 39.46], [-9.71, 9.12, 38.43], [-6.91, 0.6, 38.23], [-3.73, 9.07, 37.12], [-0.92, 0.55, 36.92], [-10.43, 9.13, 35.9], [-8.62, 0.57, 35.81], [-4.95, 9.12, 35.5], [-3.13, 0.54, 35.42], [-1.7, 9.12, 34.39], [-9.85, 0.6, 34.2], [-6.67, 9.07, 33.08], [-3.86, 0.55, 32.88], [-2.42, 9.13, 31.86], [-0.61, 0.57, 31.77], [-7.89, 9.12, 31.46], [-6.07, 0.54, 31.38], [-4.64, 9.11, 30.35], [-1.86, 0.56, 30.16], [-9.71, 9.13, 28.98], [-6.78, 0.54, 28.84], [-5.34, 9.04, 27.83], [-3.47, 0.53, 27.58], [-10.65, 9.1, 27.14], [-8.85, 0.54, 27.41], [-7.57, 8.96, 26.26], [-4.97, 0.56, 26.21]], "relaxed_positions_A": [[-2.94, 5.03, 6.99], [-4.39, 2.45, 7.0], [-2.92, 10.17, 6.99], [-4.38, 7.61, 7.02], [-2.72, 3.22, 6.84], [-4.6, 0.65, 6.74], [-2.76, 8.36, 6.79], [-4.57, 5.85, 6.78], [-0.03, 0.0, 8.3], [-1.81, 7.72, 8.32], [-5.49, 5.15, 8.31], [-1.81, 2.59, 8.34], [-5.44, 8.32, 8.37], [-1.83, 5.78, 8.35], [-0.04, 3.2, 8.35], [-1.83, 0.69, 8.34], [-2.74, 5.14, 9.96], [-4.56, 2.58, 9.96], [-2.74, 0.01, 9.96], [-4.55, 7.72, 9.96], [-2.69, 3.17, 9.94], [-4.58, 0.63, 9.93], [-2.76, 8.34, 9.94], [-4.57, 5.81, 9.93], [0.0, 10.27, 11.52], [-1.82, 7.72, 11.52], [-5.47, 5.16, 11.52], [-1.82, 2.59, 11.52], [-5.43, 8.31, 11.52], [-1.82, 5.77, 11.52], [-0.03, 3.21, 11.52], [-1.82, 0.69, 11.52], [-2.74, 5.14, 13.1], [-4.56, 2.58, 13.1], [-2.73, 0.02, 13.1], [-4.56, 7.72, 13.1], [-2.7, 3.17, 13.1], [-4.56, 0.64, 13.1], [-2.77, 8.34, 13.1], [-4.55, 5.83, 13.1], [0.0, 10.27, 14.68], [-1.82, 7.72, 14.68], [-5.47, 5.16, 14.68], [-1.82, 2.59, 14.68], [-5.43, 8.31, 14.68], [-1.82, 5.77, 14.68], [-0.03, 3.21, 14.68], [-1.82, 0.69, 14.68], [-2.74, 5.14, 16.26], [-4.56, 2.58, 16.26], [-2.73, 0.02, 16.26], [-4.56, 7.72, 16.26], [-2.7, 3.17, 16.26], [-4.56, 0.64, 16.26], [-2.77, 8.34, 16.26], [-4.55, 5.83, 16.26], [0.0, 10.27, 17.84], [-1.82, 7.72, 17.84], [-5.47, 5.16, 17.84], [-1.82, 2.59, 17.84], [-5.43, 8.31, 17.84], [-1.82, 5.77, 17.84], [-0.03, 3.21, 17.84], [-1.82, 0.69, 17.84], [-2.73, 5.14, 19.43], [-4.56, 2.58, 19.42], [-2.73, 0.03, 19.42], [-4.56, 7.73, 19.41], [-2.7, 3.18, 19.42], [-4.55, 0.64, 19.41], [-2.77, 8.35, 19.42], [-4.55, 5.83, 19.41], [-10.95, 10.28, 20.99], [-1.81, 7.72, 20.98], [-5.48, 5.16, 20.97], [-1.82, 2.59, 20.98], [-5.44, 8.33, 20.97], [-1.83, 5.78, 21.01], [-0.02, 3.21, 21.01], [-1.81, 0.69, 21.0], [-2.74, 5.15, 22.63], [-4.56, 2.6, 22.6], [-2.73, 0.03, 22.62], [-4.55, 7.73, 22.55], [-2.7, 3.19, 22.58], [-4.52, 0.67, 22.54], [-2.77, 8.36, 22.59], [-4.53, 5.84, 22.55], [-0.19, 10.18, 23.97], [-1.7, 7.6, 23.99], [-5.64, 5.13, 23.92], [-1.67, 2.49, 23.96], [-5.46, 8.36, 24.02], [-1.85, 5.79, 24.22], [-0.03, 3.23, 24.18], [-1.83, 0.72, 24.17], [-8.41, 5.03, 6.99], [-9.87, 2.45, 7.0], [-8.39, 10.17, 6.99], [-9.86, 7.61, 7.02], [-8.2, 3.22, 6.84], [-10.07, 0.65, 6.74], [-8.24, 8.36, 6.79], [-10.05, 5.85, 6.78], [-5.5, 0.0, 8.3], [-7.28, 7.72, 8.32], [-0.01, 5.15, 8.31], [-7.29, 2.59, 8.34], [-10.91, 8.32, 8.37], [-7.3, 5.78, 8.35], [-5.52, 3.2, 8.35], [-7.3, 0.69, 8.34], [-8.22, 5.14, 9.96], [-10.03, 2.58, 9.96], [-8.21, 0.01, 9.96], [-10.03, 7.72, 9.96], [-8.17, 3.17, 9.94], [-10.05, 0.63, 9.93], [-8.24, 8.34, 9.94], [-10.04, 5.81, 9.93], [-5.47, 10.27, 11.52], [-7.3, 7.72, 11.52], [-10.94, 5.16, 11.52], [-7.3, 2.59, 11.52], [-10.91, 8.31, 11.52], [-7.3, 5.77, 11.52], [-5.51, 3.21, 11.52], [-7.29, 0.69, 11.52], [-8.21, 5.14, 13.1], [-10.04, 2.58, 13.1], [-8.2, 0.02, 13.1], [-10.03, 7.72, 13.1], [-8.17, 3.17, 13.1], [-10.04, 0.64, 13.1], [-8.25, 8.34, 13.1], [-10.03, 5.83, 13.1], [-5.47, 10.27, 14.68], [-7.3, 7.72, 14.68], [-10.94, 5.16, 14.68], [-7.3, 2.59, 14.68], [-10.91, 8.31, 14.68], [-7.3, 5.77, 14.68], [-5.51, 3.21, 14.68], [-7.29, 0.69, 14.68], [-8.21, 5.14, 16.26], [-10.04, 2.58, 16.26], [-8.2, 0.02, 16.26], [-10.03, 7.72, 16.26], [-8.17, 3.17, 16.26], [-10.04, 0.64, 16.26], [-8.25, 8.34, 16.26], [-10.03, 5.83, 16.26], [-5.47, 10.27, 17.84], [-7.3, 7.72, 17.84], [-10.94, 5.16, 17.84], [-7.3, 2.59, 17.84], [-10.91, 8.31, 17.84], [-7.3, 5.77, 17.84], [-5.51, 3.21, 17.84], [-7.29, 0.69, 17.84], [-8.21, 5.14, 19.42], [-10.03, 2.59, 19.43], [-8.2, 0.02, 19.41], [-10.03, 7.73, 19.42], [-8.18, 3.18, 19.43], [-10.04, 0.64, 19.42], [-8.24, 8.34, 19.42], [-10.03, 5.83, 19.42], [-5.48, 0.01, 20.97], [-7.3, 7.72, 21.0], [-10.95, 5.16, 20.99], [-7.3, 2.59, 21.01], [-10.91, 8.32, 21.0], [-7.31, 5.78, 21.0], [-5.51, 3.21, 20.99], [-7.3, 0.69, 20.97], [-8.24, 5.15, 22.62], [-10.02, 2.6, 22.64], [-8.21, 0.03, 22.58], [-10.04, 7.74, 22.62], [-8.19, 3.2, 22.62], [-10.04, 0.66, 22.6], [-8.28, 8.37, 22.58], [-10.05, 5.84, 22.61], [-5.56, 10.2, 23.95], [-7.23, 7.76, 24.08], [-0.17, 5.05, 23.98], [-7.2, 2.49, 24.09], [-0.0, 8.36, 24.13], [-7.3, 5.9, 24.09], [-5.56, 3.3, 24.07], [-7.23, 0.7, 24.02], [-5.79, 2.18, 49.43], [-3.05, 3.9, 49.17], [-1.82, 2.18, 48.04], [0.01, 3.89, 48.31], [-7.04, 2.19, 47.83], [-5.23, 3.9, 47.72], [-3.85, 2.18, 46.62], [-0.91, 3.9, 46.48], [-8.78, 2.16, 45.37], [-5.99, 3.89, 45.16], [-4.55, 2.19, 44.15], [-2.73, 3.9, 44.06], [-10.01, 2.18, 43.75], [-8.2, 3.87, 43.67], [-6.76, 2.18, 42.64], [-3.96, 3.93, 42.44], [-0.78, 2.13, 41.33], [-8.92, 3.89, 41.13], [-7.48, 2.19, 40.11], [-5.67, 3.9, 40.02], [-2.0, 2.18, 39.71], [-0.18, 3.87, 39.63], [-9.7, 2.18, 38.6], [-6.9, 3.93, 38.4], [-3.72, 2.13, 37.29], [-0.91, 3.89, 37.09], [-10.42, 2.19, 36.07], [-8.61, 3.9, 35.98], [-4.94, 2.18, 35.67], [-3.12, 3.87, 35.59], [-1.69, 2.18, 34.56], [-9.84, 3.93, 34.37], [-6.65, 2.13, 33.25], [-3.85, 3.89, 33.05], [-2.41, 2.19, 32.03], [-0.6, 3.9, 31.94], [-7.88, 2.18, 31.63], [-6.06, 3.87, 31.55], [-4.62, 2.15, 30.53], [-1.8, 3.9, 30.31], [-9.82, 2.09, 29.05], [-6.78, 3.87, 29.09], [-5.34, 2.22, 27.99], [-3.59, 3.92, 28.11], [-10.6, 2.2, 27.13], [-8.88, 3.94, 27.69], [-7.52, 2.3, 26.52], [-4.5, 3.77, 26.22], [-5.79, 5.61, 49.43], [-3.05, 7.32, 49.17], [-1.82, 5.61, 48.04], [0.01, 7.32, 48.31], [-7.04, 5.62, 47.83], [-5.23, 7.32, 47.72], [-3.85, 5.61, 46.62], [-0.91, 7.33, 46.48], [-8.78, 5.58, 45.37], [-5.99, 7.32, 45.16], [-4.54, 5.61, 44.15], [-2.73, 7.32, 44.06], [-10.01, 5.6, 43.75], [-8.2, 7.3, 43.67], [-6.76, 5.6, 42.64], [-3.96, 7.35, 42.44], [-0.78, 5.56, 41.33], [-8.92, 7.31, 41.13], [-7.48, 5.61, 40.11], [-5.67, 7.32, 40.02], [-2.0, 5.6, 39.71], [-0.18, 7.3, 39.63], [-9.7, 5.6, 38.6], [-6.9, 7.35, 38.4], [-3.72, 5.56, 37.29], [-0.91, 7.31, 37.09], [-10.42, 5.61, 36.07], [-8.61, 7.32, 35.98], [-4.94, 5.6, 35.67], [-3.12, 7.3, 35.59], [-1.69, 5.6, 34.56], [-9.84, 7.35, 34.37], [-6.65, 5.56, 33.25], [-3.85, 7.31, 33.05], [-2.41, 5.61, 32.03], [-0.6, 7.32, 31.94], [-7.88, 5.6, 31.63], [-6.06, 7.3, 31.55], [-4.63, 5.6, 30.54], [-1.81, 7.33, 30.31], [-9.79, 5.6, 29.27], [-6.78, 7.31, 29.06], [-5.35, 5.58, 27.97], [-3.62, 7.22, 28.0], [-10.72, 5.61, 27.43], [-8.86, 7.26, 27.67], [-7.55, 5.57, 26.64], [-4.56, 7.49, 26.11], [-5.79, 9.03, 49.43], [-3.05, 0.47, 49.17], [-1.82, 9.03, 48.04], [0.01, 0.47, 48.31], [-7.04, 9.04, 47.83], [-5.23, 0.47, 47.72], [-3.85, 9.03, 46.62], [-0.92, 0.48, 46.48], [-8.78, 9.01, 45.37], [-5.99, 0.47, 45.16], [-4.54, 9.04, 44.15], [-2.73, 0.47, 44.06], [-10.01, 9.02, 43.75], [-8.2, 0.45, 43.67], [-6.76, 9.03, 42.64], [-3.96, 0.5, 42.44], [-0.78, 8.98, 41.33], [-8.92, 0.46, 41.13], [-7.48, 9.04, 40.11], [-5.67, 0.47, 40.02], [-2.0, 9.02, 39.71], [-0.18, 0.45, 39.63], [-9.7, 9.03, 38.6], [-6.9, 0.5, 38.4], [-3.72, 8.98, 37.29], [-0.91, 0.46, 37.09], [-10.42, 9.04, 36.07], [-8.61, 0.47, 35.98], [-4.94, 9.02, 35.67], [-3.12, 0.45, 35.59], [-1.69, 9.03, 34.56], [-9.84, 0.5, 34.37], [-6.65, 8.98, 33.25], [-3.85, 0.46, 33.05], [-2.41, 9.04, 32.03], [-0.6, 0.47, 31.94], [-7.88, 9.02, 31.63], [-6.06, 0.45, 31.55], [-4.62, 9.03, 30.51], [-1.84, 0.47, 30.33], [-9.72, 9.07, 29.11], [-6.78, 0.45, 29.0], [-5.35, 8.97, 27.91], [-3.5, 0.41, 27.73], [-10.65, 9.0, 27.28], [-8.81, 0.44, 27.5], [-7.57, 8.89, 26.4], [-4.94, 0.52, 26.29]], "largest_force_eV_per_A": 0.035}, "run_times": ["structure search with the learned potential PET-MAD and D3 (336 atoms): 878 s on 16 vCPUs (Intel Xeon).", "r²SCAN+rVV10 potentials and edges of a bulk crystal in our DFT code, 2 runs (8 atoms): 4 to 8 s each on 16 vCPUs (AMD EPYC, Intel Xeon).", "HSE06 band edges of a bulk crystal in our DFT code, 2 runs (8 atoms): 6 to 14 s each on 16 vCPUs (AMD EPYC, Intel Xeon).", "r²SCAN+rVV10 relaxation of a slab in our DFT code, 6 runs (144 to 336 atoms): 180 to 3,716 s each on 16 vCPUs (Intel Xeon).", "r²SCAN+rVV10 single point of a slab in our DFT code, 5 runs (144 to 336 atoms): 39 to 549 s each on 16 vCPUs (Intel Xeon)."]}